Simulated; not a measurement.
{"material": "amorphous Si₆₀Y₄₀ oxide", "family": "silicate, aluminate and oxynitride glasses", "design": {"Al": 0, "Mg": 0, "Sr": 0, "La": 0, "Y": 40, "Sc": 0, "Ta": 0, "Ti": 0, "nitrogen": 0}, "nominal_atomic_percent": {"Si": 21.43, "Y": 14.29, "O": 64.29}, "method": "One small cell of this glass, which a learned potential quenched from the melt. r²SCAN in the DFT code relaxed the atoms without spin, in a cell whose volume the potential had set, and HSE06 was run on the result. A gap lies between a cell's highest filled and lowest empty levels at Γ, so tail and defect states count. The formation energy is from the elements' crystals and O₂ and N₂ molecules, with no correction. The quench is many orders of magnitude faster than any real melt's, and the glass has no hydrogen or pores, so a deposited film may be denser or lighter. This composition may crystallise or unmix when it is really melted.", "check_against_measurements": "None of these values has been checked against measurements.", "atoms_in_the_cell": {"O": 52, "Si": 17, "Y": 12}, "shows_crystalline_order": false, "formation_energy_ev_per_atom": -3.287, "r2scan_gap_ev": 4.898, "hse06_gap_ev": 5.957, "relaxation": {"converged": true, "steps": 5, "energy_change_ev": -0.075, "largest_force_left_ev_per_angstrom": 0.037}, "structure_from_the_learned_potential": {"cubic_cell_side_angstrom": 10.39, "positions_angstrom": {"O": [[4.446, 3.96, 5.689], [7.601, 6.253, 3.031], [2.98, 1.324, 1.981], [6.843, 5.222, 6.685], [1.393, 6.422, 9.775], [4.468, 3.03, 0.025], [6.131, 2.509, 7.547], [4.536, 8.957, 9.27], [7.078, 8.387, 10.09], [6.87, 10.11, 3.516], [0.353, 7.31, 1.588], [9.665, 8.147, 9.983], [0.859, 2.907, 4.843], [5.165, 6.323, 4.626], [10.154, 9.086, 4.863], [8.447, 7.52, 6.314], [8.528, 1.485, 8.009], [0.324, 5.359, 3.952], [2.571, 5.554, 5.224], [2.76, 1.106, 9.665], [3.203, 5.165, 1.881], [5.4, 6.663, 1.971], [8.355, 6.106, 8.552], [10.246, 3.387, 2.393], [3.104, 0.942, 6.6], [4.16, 6.028, 7.219], [10.092, 9.296, 7.507], [0.772, 9.937, 2.502], [5.348, 1.768, 4.255], [10.155, 1.237, 9.894], [1.629, 7.622, 3.835], [4.9, 9.744, 5.358], [7.097, 4.229, 10.069], [7.084, 0.823, 5.886], [5.98, 4.294, 3.168], [1.699, 3.28, 0.259], [5.527, 0.292, 1.333], [9.516, 3.776, 8.969], [1.689, 9.024, 9.876], [2.84, 8.845, 6.974], [6.308, 7.635, 7.73], [9.118, 5.399, 0.637], [8.254, 10.011, 1.306], [7.197, 2.013, 2.042], [8.608, 3.676, 4.332], [2.343, 9.936, 4.587], [0.716, 2.084, 7.625], [6.669, 10.223, 8.336], [3.24, 7.757, 1.11], [3.133, 3.495, 8.352], [0.572, 6.98, 6.176], [4.429, 5.994, 9.98]], "Si": [[0.771, 7.778, 0.078], [9.901, 8.264, 6.266], [7.009, 0.387, 2.0], [4.157, 5.561, 5.69], [5.995, 0.367, 4.715], [6.069, 8.731, 8.906], [9.874, 2.258, 8.622], [1.089, 9.183, 3.871], [10.202, 3.763, 4.032], [8.494, 4.889, 9.596], [4.023, 6.35, 1.139], [6.015, 5.948, 3.271], [7.486, 6.591, 7.25], [7.007, 1.187, 7.472], [1.26, 6.409, 4.81], [3.349, 9.91, 5.85], [2.978, 2.735, 9.793]], "Y": [[3.564, 9.88, 0.759], [1.093, 5.162, 1.322], [8.45, 7.645, 1.407], [2.441, 2.961, 6.311], [4.777, 2.486, 2.142], [7.977, 4.017, 2.068], [3.145, 7.299, 8.659], [8.724, 9.92, 9.464], [1.602, 0.043, 8.119], [0.903, 1.513, 1.534], [5.257, 4.358, 8.668], [6.579, 3.42, 5.364]]}}, "structure_relaxed_by_dft": {"cubic_cell_side_angstrom": 10.39, "positions_angstrom": {"O": [[4.44, 3.956, 5.692], [7.597, 6.245, 3.046], [2.989, 1.321, 1.998], [6.847, 5.227, 6.671], [1.386, 6.431, 9.786], [4.449, 3.037, 0.042], [6.154, 2.516, 7.527], [4.531, 8.963, 9.225], [7.048, 8.399, 10.11], [6.87, 10.078, 3.53], [0.343, 7.33, 1.579], [9.634, 8.13, 9.975], [0.876, 2.934, 4.835], [5.145, 6.313, 4.611], [10.183, 9.088, 4.864], [8.438, 7.518, 6.281], [8.525, 1.48, 8.028], [0.327, 5.371, 3.93], [2.566, 5.547, 5.23], [2.736, 1.112, 9.68], [3.175, 5.211, 1.863], [5.414, 6.637, 1.95], [8.365, 6.108, 8.537], [10.248, 3.391, 2.395], [3.082, 0.944, 6.595], [4.159, 6.021, 7.215], [10.079, 9.27, 7.506], [0.768, 9.95, 2.512], [5.386, 1.747, 4.267], [10.169, 1.213, 9.88], [1.664, 7.629, 3.843], [4.905, 9.744, 5.392], [7.077, 4.253, 10.061], [7.118, 0.793, 5.896], [5.984, 4.282, 3.178], [1.701, 3.285, 0.261], [5.539, 0.311, 1.369], [9.493, 3.764, 9.007], [1.67, 9.017, 9.865], [2.798, 8.853, 6.951], [6.32, 7.628, 7.729], [9.097, 5.414, 0.641], [8.261, 9.996, 1.331], [7.252, 1.998, 2.059], [8.62, 3.688, 4.344], [2.379, 9.95, 4.547], [0.703, 2.103, 7.62], [6.673, 10.224, 8.345], [3.27, 7.792, 1.088], [3.131, 3.491, 8.355], [0.555, 6.967, 6.159], [4.412, 5.994, 9.969]], "Si": [[0.747, 7.781, 0.062], [9.897, 8.258, 6.253], [7.028, 0.382, 2.027], [4.155, 5.554, 5.685], [6.014, 0.344, 4.738], [6.067, 8.722, 8.897], [9.872, 2.254, 8.635], [1.112, 9.182, 3.864], [10.208, 3.774, 4.03], [8.479, 4.904, 9.6], [4.021, 6.377, 1.131], [6.012, 5.937, 3.266], [7.496, 6.59, 7.235], [7.012, 1.182, 7.475], [1.264, 6.41, 4.799], [3.341, 9.912, 5.844], [2.973, 2.735, 9.795]], "Y": [[3.592, 9.892, 0.736], [1.084, 5.171, 1.312], [8.457, 7.643, 1.434], [2.434, 2.967, 6.325], [4.782, 2.451, 2.148], [7.978, 4.023, 2.081], [3.133, 7.301, 8.654], [8.711, 9.91, 9.465], [1.581, 0.052, 8.121], [0.925, 1.514, 1.534], [5.238, 4.353, 8.686], [6.582, 3.409, 5.366]]}}, "run_times": ["a learned potential's quench at 7 K/ps in LAMMPS, 4 melts to a run, 4 runs (398 to 403 atoms): 4,068 to 4,101 s each on 4 vCPUs (AMD EPYC).", "a learned potential's quench of 6 small cells in LAMMPS (81 atoms): 244 s on 4 vCPUs (AMD EPYC).", "r²SCAN relaxation, 6 runs (81 to 84 atoms): 30 to 94 s each on 16 vCPUs (Intel Xeon).", "r²SCAN single point, 6 runs (81 to 84 atoms): 11 to 18 s each on 16 vCPUs (Intel Xeon).", "HSE06 single point, 6 runs (81 to 84 atoms): 16 to 51 s each on 16 vCPUs (Intel Xeon)."]}